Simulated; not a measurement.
{"reaction": "Ti(CH3O)3Br + CH3OH → Ti(CH3O)4 + HBr", "what": "Protolysis in the gas: the CH3O of CH3OH takes the place of Br on Ti, and that leaves with its H.", "about": "One reaction of two uncharged molecules in the gas. The first is a precursor for atomic layer or chemical vapour deposition, a fragment of one or the product of its earlier exchanges, and the other a co-reactant, etchant, by-product or radical that it may meet. Such reactions run where doses overlap, and are only analogues of those on a surface. The reaction was listed by rule, so the same pair may react faster in another way, and its molecules may never have been made. Each is taken as a monomer, though some, such as BH3 and many of Al's, dimerise. Formulas show which atoms are joined, and no multiple bonds.", "method": {"program": "PySCF 2.15.1, in Gaussian basis sets with density fitting. Elements beyond Kr have scalar-relativistic core potentials, and lighter ones no relativity.", "search": "The learned potential OrbMol-v2 searched each molecule's shapes, conformers and spins. It sought the path from random guesses with the bonds half made, and by drawing the free molecules together, and followed each saddle down on both sides. Isomers of one complex are taken to interconvert freely.", "structures": "The lowest few forms of each molecule and the lowest path's saddles were relaxed in ωB97X-D3(BJ), in def2-TZVP with def2-SVP on C and H. So were that path's intermediates, and the reactants' complex and the deepest one where the potential binds them by over 34 kJ/mol, in one whole spin. That functional also gave the harmonic vibrations (by finite differences), the dipoles, the Mayer bond orders and the Hirshfeld charges, whose free atoms are spherical, spin-restricted Hartree–Fock ones.", "energies": "Single points on those structures in def2-TZVPD, with no counterpoise correction. ωB97M-V is the main method, and each molecule has the spin that is lowest in it. Open shells are unrestricted, and so is a singlet saddle, pair's complex or molecule with a partly filled d shell, where ωB97X-D3(BJ) finds that lower. Those states were tested for stability only in that functional, from which the others start. The d⁰ molecules of Cr, Ru and Os were tested too, unless a doubt says otherwise, but are taken as open shells only where all four functionals prefer that by 8 kJ/mol or more, since exact exchange favours it. Other singlet molecules are restricted and untested. r²SCAN has no exact exchange, and usually puts barriers too low. Spin–orbit coupling is left out, but for the levels of free O, OH and halogen atoms, which are from separate first-order PBE0 runs in our DFT code.", "CCSD(T)": "On restricted Hartree–Fock orbitals with a frozen core, in def2-TZVPP, plus MP2's change on going to def2-QZVPP. It isn't extrapolated to a complete basis. Transition metals' outer s and p shells, and the d shells of Ga to Br and In to I, are correlated in these valence bases with no counterpoise correction, which overbinds their saddles and complexes (by up to 26 kJ/mol, or 39%, in a few tests in MP2).", "thermal_terms": "Ideal gases at 1 bar, of rigid rotors with unscaled harmonic vibrations, each in one conformer. The entropy of modes under about 100 cm⁻¹ is damped by Grimme's formula. All the methods share these terms.", "rates": "Transition-state theory from the free reactants over each saddle, with Eckart's tunnelling. That is in series with their meeting, as hard spheres 5 Å across, and with the products' parting, by detailed balance with such a meeting (or for a single product, with its falling apart at kT/h). They're forward rates, in the limit of high pressure, with any complex in a steady state. An error of 10 kJ/mol changes one eightfold at 300 °C. The shared entropies' error can be tenfold too, and isn't in the spread."}, "known_errors": ["Against measurements on small molecules, ωB97M-V missed three of our five marks. Its reaction enthalpies are off by 7 kJ/mol on average (8%) in 27 cases with no transition metal, which passed, and by 20 (24%) in 14 with one, which missed. Its 16 rates of abstraction are off threefold on average, which passed. Its 12 other rates are off twentyfold, and their changes between like cases by 106%, which missed. The worst are its only two of transition metals: Ti(NMe2)4 with NH3 is ten million times too slow, for no known reason, and Fe(CO)4 with H2, which changes spin, 20,000 times too fast. Its 20 activation energies are off by 7 kJ/mol (42%), which missed. In that order CCSD(T), which lacks that Ti case, is off by 6%, 16%, elevenfold, eightfold and 21%. Four more cases have no calculated rate. Nearly all the rates are of silanes and germanes, and none is of Mo, W, Ru, Rh or Ir, nor of an exchange between centres, a silylation, an addition to an oxo or a transfer of O.", "In 47 random cases with a rate, most of them small, a separate search from other random starts gave one over ten times higher in 1 (2%), by 300,000 times, and over ten times lower in 2.", "DFT refines only the potential's lowest saddle for a stage, unless that fails. "], "molecules": {"Ti(CH3O)3Br": {"spin": "singlet", "reacting_bonds": ["Ti–Br 2.39 Å, order 0.93"], "dipole_D": 4.31, "symmetry_number": 3}, "CH3OH": {"spin": "singlet", "reacting_bonds": ["H–O 0.96 Å, order 0.98"], "dipole_D": 1.78, "symmetry_number": 1}, "Ti(CH3O)4": {"spin": "singlet", "reacting_bonds": ["Ti–O 1.80 Å, order 0.97"], "dipole_D": 0.03, "symmetry_number": 2}, "HBr": {"spin": "singlet", "reacting_bonds": ["H–Br 1.42 Å, order 0.99"], "dipole_D": 0.95, "symmetry_number": 1}}, "reaction_enthalpy_at_298_K_kJ_mol": {"ωB97M-V": 33.6, "PW6B95-D3(BJ)": 37.0, "PBE0-D3(BJ)": 38.9, "r²SCAN-D4": 35.0, "CCSD(T)": 36.6, "range": "5.3 kJ/mol, 15% of their mean size", "signs": "agree"}, "of_which_zero_point_kJ_mol": -13.4, "reaction_entropy_at_298_K_J_mol_K": -10.0, "ωB97M-V_reaction_free_energy_at_1_bar_kJ_mol": {"100 °C": 37.9, "200 °C": 39.6, "300 °C": 41.3, "400 °C": 43.0}, "paths": [{"whole_spin": "singlet", "tries": 176, "path": "The lowest that one search found. A lower one may exist.", "another_search": "Those tries were in two searches, and the other's path is 1.9 powers of ten slower at 300 °C in ωB97M-V.", "stages": [{"no_barrier": "On the potential the free products can fall together into the reactants' complex with no barrier. ωB97X-D3(BJ) single points at 22 places on that approach, from +5 to -108 kJ/mol over those molecules in their lowest spins, show none over 4 kJ/mol, though one between two of them wouldn't show, and that functional and basis tend to bind more than ωB97M-V does."}], "lowest_complexes_found": [{"what": "the reactants' complex", "enthalpy_over_the_free_reactants_at_298_K_kJ_mol": {"ωB97M-V": -46.6, "PW6B95-D3(BJ)": -41.8, "PBE0-D3(BJ)": -39.6, "r²SCAN-D4": -44.9, "range": "7.0 kJ/mol, 16% of their mean size", "signs": "agree"}, "entropy_at_298_K_J_mol_K": -165.5, "parting": ["Ti–Br 2.48 Å, order 0.81", "H–O 0.97 Å, order 0.93"], "forming": ["Ti–O 2.22 Å, order 0.34", "H–Br 2.66 Å, order 0.03"], "charge_on_the_first_reactants_atoms_e": -0.2}]}], "rates": {"caution": "Some of these results are doubtful; see the notes after them.", "no_saddle": "The methods enter only by the reaction's free energy, so their agreement says nothing of the rate's error.", "°C": [100, 200, 300, 400], "log10_rate_constant_cm3_per_molecule_and_s": {"ωB97M-V": [-14.8, -13.8, -13.2, -12.7], "PW6B95-D3(BJ)": [-15.3, -14.2, -13.5, -13.0], "PBE0-D3(BJ)": [-15.6, -14.4, -13.7, -13.1], "r²SCAN-D4": [-15.0, -14.0, -13.3, -12.8], "CCSD(T)": [-15.3, -14.2, -13.5, -13.0], "range": [0.8, 0.6, 0.5, 0.4]}, "ωB97M-V_log10_chance_per_collision": [-5.5, -4.5, -3.9, -3.5], "ωB97M-V_limited_at_300_°C_by": "the products' parting, so this is only a ceiling, and the need to line up can make the real rate far lower", "notes_on_the_results": {"caution": ["The other search's path has a saddle, whose enthalpy in ωB97M-V is +5 kJ/mol over the free reactants, and gives a log10 rate constant of -15.1 at 300 °C. The path here may go through as narrow a pass, whose entropy its ceiling leaves out, so the real rate may be as low as that."]}}, "doubts": ["Some of these results are doubtful; see the notes after them."], "notes_on_the_results": {"doubts": ["The other search's path has a saddle, whose enthalpy in ωB97M-V is +5 kJ/mol over the free reactants, and gives a log10 rate constant of -15.1 at 300 °C. The path here may go through as narrow a pass, whose entropy its ceiling leaves out, so the real rate may be as low as that."]}, "run_times": ["search over shapes, conformers and spins, with the learned potential OrbMol-v2, 4 runs (2 to 21 atoms): 12 to 83 s each on 4 vCPUs (AMD EPYC).", "ωB97X-D3(BJ) relaxations and vibrations, and single points in four functionals, in PySCF, 2 runs (17 to 21 atoms): 1,273 to 1,872 s each on 8 vCPUs (AMD EPYC).", "ωB97X-D3(BJ) relaxations and vibrations, and single points in four functionals, in PySCF, 2 runs (2 to 6 atoms): 10 to 31 s each on 4 vCPUs (AMD EPYC).", "search for a reaction's path, with the learned potential OrbMol-v2, 2 runs (23 atoms): 1,049 to 1,268 s each on 16 vCPUs (AMD EPYC).", "ωB97X-D3(BJ) saddle search and vibrations, and single points in four functionals, in PySCF (23 atoms): 4,284 s on 16 vCPUs (AMD EPYC).", "ωB97X-D3(BJ) relaxation of a complex, its vibrations, and single points in four functionals, in PySCF, 2 runs (23 atoms): 1,928 to 2,286 s each on 16 vCPUs (AMD EPYC, Intel Xeon).", "ωB97X-D3(BJ) single points along a path, in PySCF (23 atoms): 945 s on 16 vCPUs (AMD EPYC).", "CCSD(T) in a triple-zeta basis, and MP2 in that and a quadruple-zeta one, in PySCF, 2 runs (17 to 21 atoms): 3,914 to 8,523 s each on 32 vCPUs (AMD EPYC, Intel Xeon).", "CCSD(T) in a triple-zeta basis, and MP2 in that and a quadruple-zeta one, in PySCF, 2 runs (2 to 6 atoms): 6 to 21 s each on 4 vCPUs (AMD EPYC)."]}